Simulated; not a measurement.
{"material": "Pm-3m CoGa(110) on F-43m GaP(110)", "family": "metals on semiconductors and insulators", "design": {"substrate": "GaP", "film": "CoGa", "fit": 1}, "method": "One abrupt interface between two stoichiometric slabs in vacuum, at 0 K, with the film strained to the substrate. Each crystal was relaxed beforehand in r²SCAN+rVV10 in VASP. The learned potential PET-MAD ranked its faces and endings, and with D3 chose the arrangement, and but for a ferromagnet set the film's thinning and inner displacements and each slab's far face, which DFT holds as they are. r²SCAN+rVV10 in our DFT code (PAW, 480 eV, dipole correction) relaxed up to 6 Å on each side of the interface, and the same atoms of each slab alone, for up to three pairs of endings. The values are those of the pair with the highest work of separation less what its two cuts cost in the potential. Band edges are those of the unstrained bulk crystals in HSE06, plus any spin–orbit shift from r²SCAN in VASP, lined up by the atoms' potentials in each slab's middle, and followed to the interface along any field there.", "check_against_measurements": {"summary": "The barriers were compared with published measurements on 249 pairs, whatever face was measured and with a pair's two barriers related by its measured gap, and were 0.45 eV off for electrons and 0.53 for holes (root mean square), with the largest misses on wide gaps. Their differences between two substrates under one metal beat predicting none, though for electrons only narrowly without the gaps of over 5 eV, but those between two metals on one substrate didn't: they were 0.44 eV off against 0.38, though 70% of those measured at 0.2 eV or more had the right sign. The works were compared with those of 62 pairs, mostly from liquid drops on ceramics or glass and then raised by 28% (the median by which the solid metals' calculated surface energies exceed their liquids' measured surface tensions), and were 0.76 J/m² too high on average, most of all on nitrides, SiC and diamond, and their differences were worse than predicting none (1.04 against 0.54 J/m²). The dipole is unchecked. Where two metals' barriers were calculated to differ by 0.65 eV or more, the measured difference was typically a third of that, so a ranking of metals is the calculation's, and may not hold in real contacts. The 25 electron barriers that were calculated at 0.6 eV or less, with 1.5 eV or more for holes, were 0.5 eV too low on average. About a fifth of the library was added after this comparison: most of its magnets, ordered alloys and semimetals, every crystal of over 24 atoms, and those with Pr, Nd or a noble gas. Eleven electron barriers with those metals, seven of them Cr's, were then 0.77 eV off, or 0.43 without Cr on BN, which was 2.2 eV too low. Three more were stopped unfinished.", "properties": {"electron barrier": {"bar": "missed, with an error in a change of substrate of 0.63 eV, against a bar of 0.40 and 1.31 for predicting no change", "least_change_taken_as_resolved": "0.65 eV"}, "hole barrier": {"bar": "missed, with an error in a change of substrate of 0.80 eV, against a bar of 0.40 and 1.71 for predicting no change", "least_change_taken_as_resolved": "0.8 eV"}}, "failed": {"a barrier's change between two metals on one substrate": "an error of 0.44 eV, against a bar of 0.40 and 0.38 for predicting no change", "work of separation": "an error in a change of 1.04 J/m², against a bar of 0.45 and 0.54 for predicting no change"}}, "known_limit": "Against measurements of liquid metals on crystals with a gap, this method's works of separation did worse than predicting no change. They are those of ideal, clean faces, and can be many times the measured ones, above all on diamond, SiC and nitrides. Our DFT code often warns that a k-mesh, which is shifted off Γ, lacks the crystal's symmetry. For 107 bulk crystals with that warning, the HSE06 gaps were within 0.1 eV of VASP's. Its effect on the slabs is untested.", "warnings": ["Nothing tests whether the two crystals would react, or whether this interface could be grown. Other faces, endings or oxygen contents can give very different values."], "substrate": {"formula": "GaP", "space_group": "F-43m", "lattice_lengths_A": [5.434, 5.434, 5.434], "face": "(110)", "cells_in_the_ending": 1, "outer_planes_before_relaxing": "GaP, GaP at 1.9 Å", "hse06_gap_eV": 2.21, "spin_orbit_coupling_included": true, "bare_ionisation_energy_eV": 5.75, "bare_electron_affinity_eV": 3.53}, "film": {"formula": "CoGa", "space_group": "Pm-3m", "lattice_lengths_A": [2.836, 2.836, 2.836], "face": "(110)", "cells_in_the_ending": 1, "outer_planes_before_relaxing": "CoGa, CoGa at 2.0 Å", "bare_work_function_eV": 4.92}, "fit": "2 cells of CoGa(110) on 1 of GaP(110), with [1-10] along [1-10], in 20.9 Å² and 44 atoms; the film is strained by −4.2% and −4.2% in the plane and +3.2% along its normal", "values": {"electron_barrier_eV": 1.01, "hole_barrier_eV": 1.2, "work_of_separation_J_per_m2": 1.58, "shortest_distance_across_A": 2.17, "interface_dipole_eV": 0.38}, "standard_errors": {}, "definitions": {"electron_barrier_eV": "The substrate's conduction edge less the Fermi level.", "hole_barrier_eV": "The Fermi level less the substrate's valence edge.", "work_of_separation_J_per_m2": "The energy to part the interface into two relaxed slabs, with the film still strained.", "shortest_distance_across_A": "The shortest distance between an atom of the substrate and one of the film.", "interface_dipole_eV": "How far joining raises the film's levels against the substrate's, from where a common vacuum level puts them."}, "search": ["the learned potential PET-MAD, with D3's dispersion, relaxed 32 placings, and has a work of separation of 1.71 J/m² for this one", "GaP ends, before relaxing and in one cell of its face, in GaP, GaP at 1.9 Å", "CoGa ends, before relaxing and in one cell of its face, in CoGa, CoGa at 2.0 Å"], "other_endings": [], "bonding": "shortest distance across 2.17 Å (Co–P, the film's atom first); contacts within 1.17 times their covalent radii and 0.7 Å of both atoms' shortest: Co–P 9.6 per nm² at 2.17–2.20 Å, Co–Ga 9.6 per nm² at 2.59–2.60 Å, Ga–Ga 9.6 per nm² at 2.65–2.76 Å", "structure": {"cell_A": [[3.843, 0.0, 0.0], [0.0, 5.434, 0.0], [0.0, 0.0, 43.2]], "symbols": "Ga P Ga P Ga P Ga P Ga P Ga P Ga P Ga P Ga P Ga P Co Ga Co Ga Co Ga Co Ga Co Ga Co Ga Co Ga Co Ga Co Ga Co Ga Co Ga Co Ga", "substrate_atoms": 20, "positions_from_the_learned_potential_A": [[1.92, 2.34, 7.14], [3.84, 1.2, 6.54], [3.84, 0.0, 8.59], [1.92, 4.08, 8.67], [1.92, 2.7, 10.6], [3.84, 1.34, 10.56], [0.0, 0.0, 12.5], [1.92, 4.08, 12.5], [1.92, 2.72, 14.42], [0.0, 1.36, 14.42], [0.0, 0.0, 16.34], [1.92, 4.08, 16.34], [1.92, 2.72, 18.26], [0.0, 1.36, 18.26], [0.0, 5.43, 20.15], [1.92, 4.08, 20.2], [1.9, 2.7, 22.1], [3.83, 1.36, 22.07], [0.09, 5.35, 23.87], [2.02, 3.9, 24.13], [3.78, 0.08, 36.28], [1.86, 1.44, 36.66], [1.87, 0.07, 34.3], [3.79, 1.43, 34.35], [3.79, 0.08, 32.27], [1.87, 1.43, 32.3], [1.87, 0.08, 30.23], [3.79, 1.43, 30.25], [3.78, 0.1, 28.23], [1.86, 1.42, 28.07], [1.81, 0.06, 25.83], [3.76, 1.5, 25.95], [3.78, 2.79, 36.28], [1.86, 4.15, 36.66], [1.87, 2.79, 34.3], [3.79, 4.15, 34.35], [3.79, 2.79, 32.27], [1.87, 4.15, 32.3], [1.87, 2.79, 30.23], [3.79, 4.15, 30.24], [3.78, 2.77, 28.23], [1.86, 4.16, 28.17], [1.85, 2.86, 26.08], [3.77, 4.15, 26.29]], "relaxed_positions_A": [[1.92, 2.34, 7.14], [3.84, 1.2, 6.54], [3.84, 0.0, 8.59], [1.92, 4.08, 8.67], [1.92, 2.7, 10.6], [3.84, 1.34, 10.56], [0.0, 0.0, 12.5], [1.92, 4.08, 12.5], [1.92, 2.72, 14.42], [0.0, 1.36, 14.42], [0.0, 0.0, 16.34], [1.92, 4.08, 16.34], [1.92, 2.72, 18.26], [0.0, 1.36, 18.26], [-0.01, 5.43, 20.17], [1.92, 4.08, 20.19], [1.91, 2.7, 22.09], [3.83, 1.35, 22.08], [-0.02, 5.35, 23.92], [1.89, 3.84, 24.17], [3.8, 0.04, 36.43], [1.88, 1.4, 36.82], [1.88, 0.04, 34.46], [3.8, 1.4, 34.5], [3.8, 0.04, 32.42], [1.88, 1.4, 32.45], [1.88, 0.05, 30.38], [3.8, 1.41, 30.39], [3.81, 0.06, 28.44], [1.89, 1.36, 28.11], [1.9, 0.03, 25.66], [3.82, 1.46, 26.07], [3.8, 2.76, 36.43], [1.88, 4.12, 36.82], [1.88, 2.76, 34.46], [3.8, 4.12, 34.5], [3.8, 2.76, 32.42], [1.88, 4.12, 32.45], [1.88, 2.75, 30.36], [3.8, 4.11, 30.39], [3.81, 2.73, 28.34], [1.89, 4.13, 28.27], [1.9, 2.85, 26.1], [3.82, 4.19, 26.42]], "largest_force_eV_per_A": 0.014}, "run_times": ["structure search with the learned potential PET-MAD and D3 (44 atoms): 86 s on 16 vCPUs (AMD EPYC).", "r²SCAN+rVV10 potentials and edges of a bulk crystal in our DFT code (2 atoms): 3 s on 16 vCPUs (AMD EPYC).", "HSE06 band edges of a bulk crystal in our DFT code (2 atoms): 8 s on 16 vCPUs (Intel Xeon).", "r²SCAN+rVV10 relaxation of a slab in our DFT code, 3 runs (20 to 44 atoms): 17 to 100 s each on 16 vCPUs (AMD EPYC).", "r²SCAN+rVV10 single point of a slab in our DFT code, 3 runs (20 to 44 atoms): 12 to 49 s each on 16 vCPUs (AMD EPYC, Intel Xeon)."]}